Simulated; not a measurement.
{"formula": "NaLuMo2O8", "space_group": "I-4", "property": "band gap", "method": {"name": "HSE06, without phonons or spin–orbit coupling, but for the values that name the coupling", "program": "dft"}, "values": {"band_gap_eV": 4.51, "gap_type": "direct", "valence_top_at": "Γ", "conduction_bottom_at": "Γ", "least_direct_gap_eV": 4.51, "band_gap_with_spin_orbit_eV": 4.5}, "structure": {"cell": {"a": 5.133, "c": 11.15}, "sites": [["Na", "2a", 0, 0, 0], ["Lu", "2c", 0, 0.5, 0.25], ["Mo", "2b", 0, 0, 0.5], ["Mo", "2d", 0, 0.5, 0.75], ["O", "8g", 0.1477, 0.2454, 0.4102], ["O", "8g", 0.1663, 0.747, 0.8314]], "relaxed_in": "r²SCAN", "starting_structure": "a guess, made by putting other elements into another crystal's structure, and relaxing or resizing it with learned potentials"}, "ground_state": {"method": "r²SCAN", "program": "dft", "energy_above_hull_meV_per_atom": 0, "band_gap_eV": 3.44, "magnetic_order": "none"}, "notes_on_the_results": {"notes": ["The gap with spin–orbit coupling is HSE06's, less the 0.01 eV that the coupling takes from the gap in r²SCAN on this structure."], "on_the_method": {"known_error": "In our tests on 35 oxides of early transition metals to which it gave over 4 eV, HSE06's gap was always wider than the measured one, mostly an edge of absorption, by 1.0 eV on average."}}, "run_times": {"this_property": ["HSE06 single point with band energies (12 atoms, 32 k-points, bands at 4 k-points): 36 s on 16 vCPUs (Intel Xeon).", "r²SCAN+SOC single point with band energies (12 atoms, 75 k-points, with a search for the band edges over many further k-points): 27 s on 16 vCPUs (Intel Xeon).", "Together these used 17 vCPU-minutes.", "Of these, the runs added for a study of the band edges with spin–orbit coupling (methods run: r²SCAN+SOC) used 7.2 vCPU-minutes.", "A calculation may also rest on runs that weren't added for it."]}}